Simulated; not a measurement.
{"series": "Guests on sites of O at the I1 stacking fault on (0 0 0 1) in wurtzite ZnO", "what_changes": "the guest", "about": "These values are gathered from the members' own records, and the series may have further members that aren't given here. A pair of members is compared in the methods that have both. The methods disagree on it if two put it in opposite orders, each by more than any stated margin, and it's otherwise too close to tell if one is within that margin. Signs are counted likewise. A percentage is null where the mean size is within the margin. Agreement between methods doesn't show that they're right.", "quantities": [{"quantity": "the segregation energy on the site nearest the fault's middle, in eV", "methods_and_checks": [{"for": ["a vacancy of O, neutral", "S on a site of O, neutral", "Se on a site of O, neutral", "Te on a site of O, neutral"], "about": "Each energy is against a site far from the fault, and is negative where the fault binds the guest. r²SCAN relaxed a member in the DFT code, with plane waves and PAW, and any other functional is a single point on that structure, scaled to its own volume but for HSE06 and TASK. No segregation energy has been checked against a measurement."}, {"for": ["N on a site of O, at a charge of −1", "P on a site of O, at a charge of −1", "As on a site of O, at a charge of −1", "Sb on a site of O, at a charge of −1"], "about": "Each energy is against a site far from the fault, and is negative where the fault binds the guest. The fault is polar: in r²SCAN an electron's potential energy steps by −0.082 eV across it, as the height rises towards the cation face. So a negative guest lies 0.082 eV higher anywhere below the fault, until free carriers screen the step. Its energies are shifted to count from the crystal on the other side, with the repeated cell's own field taken out. Every method takes r²SCAN's step, so they agree more than they otherwise would. r²SCAN relaxed a member in the DFT code, with plane waves and PAW, and any other functional is a single point on that structure, scaled to its own volume but for HSE06 and TASK. No segregation energy has been checked against a measurement."}, {"for": ["F on a site of O, at a charge of +1", "Br on a site of O, at a charge of +1", "I on a site of O, at a charge of +1"], "about": "Each energy is against a site far from the fault, and is negative where the fault binds the guest. The fault is polar: in r²SCAN an electron's potential energy steps by −0.082 eV across it, as the height rises towards the cation face. So a positive guest lies 0.082 eV higher anywhere above the fault, until free carriers screen the step. Its energies are shifted to count from the crystal on the other side, with the repeated cell's own field taken out. Every method takes r²SCAN's step, so they agree more than they otherwise would. r²SCAN relaxed a member in the DFT code, with plane waves and PAW, and any other functional is a single point on that structure, scaled to its own volume but for HSE06 and TASK. No segregation energy has been checked against a measurement."}], "members": [{"member": "a vacancy of O, neutral", "r2SCAN": -0.014, "HSE06": -0.005, "PBEsol": -0.013}, {"member": "N on a site of O, at a charge of −1", "r2SCAN": -0.013, "HSE06": -0.012, "PBEsol": -0.011}, {"member": "F on a site of O, at a charge of +1", "r2SCAN": 0.064, "HSE06": 0.057, "PBEsol": 0.067}, {"member": "P on a site of O, at a charge of −1", "r2SCAN": -0.049, "HSE06": -0.064, "PBEsol": -0.037}, {"member": "S on a site of O, neutral", "r2SCAN": -0.048, "HSE06": -0.061, "PBEsol": -0.038}, {"member": "As on a site of O, at a charge of −1", "r2SCAN": -0.051, "HSE06": -0.068, "PBEsol": -0.039}, {"member": "Se on a site of O, neutral", "r2SCAN": -0.058, "HSE06": -0.075, "PBEsol": -0.047}, {"member": "Br on a site of O, at a charge of +1", "r2SCAN": 0.007, "HSE06": -0.011, "PBEsol": 0.019}, {"member": "Sb on a site of O, at a charge of −1", "r2SCAN": -0.057, "HSE06": -0.078, "PBEsol": -0.043}, {"member": "Te on a site of O, neutral", "r2SCAN": -0.072, "HSE06": -0.094, "PBEsol": -0.058}, {"member": "I on a site of O, at a charge of +1", "r2SCAN": -0.01, "HSE06": -0.033, "PBEsol": 0.005}], "agreement": {"margin": 0.01, "all methods": {"on_each_member's_sign": {"agree": 8, "disagree": 1, "too_close_to_tell": 2}, "on_each_pair's_order": {"agree": 40, "disagree": 2, "too_close_to_tell": 13}}, "HSE06 against r2SCAN": {"on_each_member's_sign": {"agree": 8, "disagree": 0, "too_close_to_tell": 3}, "on_each_pair's_order": {"agree": 40, "disagree": 0, "too_close_to_tell": 15}, "mean_difference": -0.013, "mean_absolute_difference_as_percent_of_the_mean_size": 36.8, "mean_absolute_difference_in_changes_between_members_as_percent_of_their_mean_size": 25.7}, "PBEsol against r2SCAN": {"on_each_member's_sign": {"agree": 9, "disagree": 0, "too_close_to_tell": 2}, "on_each_pair's_order": {"agree": 42, "disagree": 0, "too_close_to_tell": 13}, "mean_difference": 0.00964, "mean_absolute_difference_as_percent_of_the_mean_size": 23.9, "mean_absolute_difference_in_changes_between_members_as_percent_of_their_mean_size": 13.1}}}, {"quantity": "the segregation energy on the next site, 1.6 Å from the fault's middle, in eV", "methods_and_checks": [{"for": ["a vacancy of O, neutral", "S on a site of O, neutral", "Se on a site of O, neutral", "Te on a site of O, neutral"], "about": "Each energy is against a site far from the fault, and is negative where the fault binds the guest. r²SCAN relaxed a member in the DFT code, with plane waves and PAW, and any other functional is a single point on that structure, scaled to its own volume but for HSE06 and TASK. No segregation energy has been checked against a measurement."}, {"for": ["N on a site of O, at a charge of −1", "P on a site of O, at a charge of −1", "As on a site of O, at a charge of −1", "Sb on a site of O, at a charge of −1"], "about": "Each energy is against a site far from the fault, and is negative where the fault binds the guest. The fault is polar: in r²SCAN an electron's potential energy steps by −0.082 eV across it, as the height rises towards the cation face. So a negative guest lies 0.082 eV higher anywhere below the fault, until free carriers screen the step. Its energies are shifted to count from the crystal on the other side, with the repeated cell's own field taken out. Every method takes r²SCAN's step, so they agree more than they otherwise would. r²SCAN relaxed a member in the DFT code, with plane waves and PAW, and any other functional is a single point on that structure, scaled to its own volume but for HSE06 and TASK. No segregation energy has been checked against a measurement."}, {"for": ["F on a site of O, at a charge of +1", "Br on a site of O, at a charge of +1", "I on a site of O, at a charge of +1"], "about": "Each energy is against a site far from the fault, and is negative where the fault binds the guest. The fault is polar: in r²SCAN an electron's potential energy steps by −0.082 eV across it, as the height rises towards the cation face. So a positive guest lies 0.082 eV higher anywhere above the fault, until free carriers screen the step. Its energies are shifted to count from the crystal on the other side, with the repeated cell's own field taken out. Every method takes r²SCAN's step, so they agree more than they otherwise would. r²SCAN relaxed a member in the DFT code, with plane waves and PAW, and any other functional is a single point on that structure, scaled to its own volume but for HSE06 and TASK. No segregation energy has been checked against a measurement."}], "members": [{"member": "a vacancy of O, neutral", "r2SCAN": 0.001, "HSE06": 0.001, "PBEsol": 0.0}, {"member": "N on a site of O, at a charge of −1", "r2SCAN": 0.063, "HSE06": 0.071, "PBEsol": 0.059}, {"member": "F on a site of O, at a charge of +1", "r2SCAN": -0.001, "HSE06": -0.007, "PBEsol": 0.002}, {"member": "P on a site of O, at a charge of −1", "r2SCAN": -0.01, "HSE06": -0.007, "PBEsol": 0.0}, {"member": "S on a site of O, neutral", "r2SCAN": -0.049, "HSE06": -0.052, "PBEsol": -0.04}, {"member": "As on a site of O, at a charge of −1", "r2SCAN": -0.028, "HSE06": -0.028, "PBEsol": -0.018}, {"member": "Se on a site of O, neutral", "r2SCAN": -0.068, "HSE06": -0.072, "PBEsol": -0.057}, {"member": "Br on a site of O, at a charge of +1", "r2SCAN": -0.04, "HSE06": -0.046, "PBEsol": -0.03}, {"member": "Sb on a site of O, at a charge of −1", "r2SCAN": -0.082, "HSE06": -0.086, "PBEsol": -0.063}, {"member": "Te on a site of O, neutral", "r2SCAN": -0.107, "HSE06": -0.111, "PBEsol": -0.089}, {"member": "I on a site of O, at a charge of +1", "r2SCAN": -0.06, "HSE06": -0.065, "PBEsol": -0.046}], "agreement": {"margin": 0.01, "all methods": {"on_each_member's_sign": {"agree": 8, "disagree": 0, "too_close_to_tell": 3}, "on_each_pair's_order": {"agree": 48, "disagree": 0, "too_close_to_tell": 7}}, "HSE06 against r2SCAN": {"on_each_member's_sign": {"agree": 8, "disagree": 0, "too_close_to_tell": 3}, "on_each_pair's_order": {"agree": 50, "disagree": 0, "too_close_to_tell": 5}, "mean_difference": -0.00191, "mean_absolute_difference_as_percent_of_the_mean_size": 8.4, "mean_absolute_difference_in_changes_between_members_as_percent_of_their_mean_size": 8.6}, "PBEsol against r2SCAN": {"on_each_member's_sign": {"agree": 8, "disagree": 0, "too_close_to_tell": 3}, "on_each_pair's_order": {"agree": 48, "disagree": 0, "too_close_to_tell": 7}, "mean_difference": 0.009, "mean_absolute_difference_as_percent_of_the_mean_size": 21.4, "mean_absolute_difference_in_changes_between_members_as_percent_of_their_mean_size": 15.2}}}]}